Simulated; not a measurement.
{"material": "P6₃/mmc Al₅C₃N(0001) on R-3m RbTmS₂(0001)", "family": "junctions of semiconductors and insulators", "design": {"substrate": "RbTmS2", "film": "Al5C3N", "fit": 1}, "method": "One abrupt interface between two stoichiometric slabs in vacuum, at 0 K, with the film strained to the substrate. Indices are on the axes of each space group's standard setting. Each crystal was relaxed beforehand in r²SCAN+rVV10 in VASP. The learned potential PET-MAD ranked its faces and endings, and with D3 chose the arrangement, and but for magnetic metals and some other magnets set the film's thinning and inner displacements and each slab's far face, which DFT holds as they are. r²SCAN+rVV10 in our DFT code (PAW, 480 eV, dipole correction) relaxed up to 6 Å on each side of the interface, and the same atoms of each slab alone, for up to three pairs of endings. The values are those of the pair with the highest work of separation less the cost of its two cuts, which is the potential's less what the bare slabs gain in DFT. Band edges are those of the unstrained bulk crystals in HSE06, plus any spin–orbit shift from r²SCAN in VASP, lined up by the atoms' potentials in each slab's middle, and followed to the interface along any field there.", "check_against_measurements": {"summary": "The valence offsets were compared with published measurements on 103 pairs, whatever face was measured, and the conduction offsets on 40, many of them derived from measured gaps. They were 0.91 and 0.93 eV off (root mean square). Half of the valence offsets were within 0.38 eV, but 19 missed by over 1 eV, and the worst by 3.9 eV. Sorted afterwards, those with a face that is said to be made neutral by a partly filled plane, or with a warning of a field, did no better than predicting no change, and those with a gap of over 6 eV were about 1.2 eV off. The work and the dipole are unchecked. About a fifth of the library was added after this comparison: most of its magnets, ordered alloys and semimetals, every crystal of over 24 atoms, and those with Pr, Nd or a noble gas.", "properties": {"valence offset": {"bar": "missed, with a mean error in a change of 0.92 eV, against a bar of 0.35 and 1.76 for predicting no change", "least_change_taken_as_resolved": "0.95 eV"}, "conduction offset": {"bar": "missed, with a mean error in a change of 0.70 eV, against a bar of 0.35 and 1.42 for predicting no change", "least_change_taken_as_resolved": "0.95 eV"}}}, "known_limit": "Where our DFT code holds a lanthanide's 4f shell in the core, it uses pslibrary's PAW files with an added f projector. That projector was set by agreement with VASP, so a repeat in VASP isn't wholly independent.", "warnings": ["The 4f electrons of Tm are held in the core, as for a trivalent atom, by pslibrary's PAW files with an added f projector that was set by agreement with VASP.", "Nothing tests how far the two crystals would react in time, or whether this interface could be grown. Other faces, endings or oxygen contents can give very different values."], "caution": "Some of these results are doubtful; see the notes after them.", "substrate": {"formula": "RbTmS2", "space_group": "R-3m", "lattice_lengths_A": [3.982, 3.982, 22.815], "face": "(0001)", "cells_in_the_ending": 2, "outer_planes_before_relaxing": "Rb, S₂ at 2.3 Å", "on_the_relaxed_bare_face": "each element's outermost atom lies at a depth of 0.0 Å for Rb, 2.0 Å for S and 3.5 Å for Tm", "hse06_gap_eV": 3.18, "r2scan_rvv10_gap_without_spin_orbit_coupling_eV": 2.65, "spin_orbit_coupling_included": true, "bare_ionisation_energy_eV": 1.99, "bare_electron_affinity_eV": -1.2}, "film": {"formula": "Al5C3N", "space_group": "P6_3/mmc", "lattice_lengths_A": [3.322, 3.322, 20.757], "face": "(0001)", "cells_in_the_ending": 1, "outer_planes_before_relaxing": "AlN, AlC at 2.1 Å", "on_the_relaxed_bare_face": "each element's outermost atom lies at a depth of 0.0 Å for N, 0.1 Å for Al and 2.3 Å for C", "note": "The lattice lengths are the unstrained crystal's, and the bare levels the strained film's.", "hse06_gap_eV": 2.3, "r2scan_rvv10_gap_without_spin_orbit_coupling_eV": 1.8, "spin_orbit_coupling_included": false, "bare_ionisation_energy_eV": 5.65, "bare_electron_affinity_eV": 3.35}, "fit": "8 cells of Al₅C₃N(0001) on 6 of RbTmS₂(0001), with [11-20] along [1-100], in 82.4 Å² and 216 atoms; the film is strained by +3.8% and +3.8% in the plane and −1.5% along its normal", "values": {"valence_offset_eV": -2.25, "conduction_offset_eV": -3.13, "work_of_separation_J_per_m2": 0.2, "shortest_distance_across_A": 3.28, "interface_dipole_eV": 1.41, "alignment": "staggered (type II), with the lower conduction edge in Al₅C₃N and the higher valence edge in RbTmS₂"}, "standard_errors": {"work_of_separation_J_per_m2": 0.01, "valence_offset_eV": 0.21, "conduction_offset_eV": 0.21, "interface_dipole_eV": 0.23, "shortest_distance_across_A": 0.08}, "definitions": {"valence_offset_eV": "The film's valence edge less the substrate's.", "conduction_offset_eV": "The film's conduction edge less the substrate's.", "work_of_separation_J_per_m2": "The energy to part the interface into two relaxed slabs, with the film still strained.", "shortest_distance_across_A": "The shortest distance between an atom of the substrate and one of the film.", "interface_dipole_eV": "How far joining raises the film's levels against the substrate's, from where a common vacuum level puts them.", "standard_errors": "Rough allowances for tied endings, a field in a slab, charge in r²SCAN's bands or a semimetal's gap on the k-mesh. They aren't statistical, and leave out the method's own error."}, "search": ["the learned potential PET-MAD, with D3's dispersion, relaxed 32 placings of 2 pairs of endings, and has a work of separation of 0.38 J/m² for this one", "RbTmS₂(0001) is made neutral by a partly filled outer plane, and ends, before relaxing and in 2 cells of its face, in Rb, S₂ at 2.3 Å", "Al₅C₃N ends, before relaxing and in one cell of its face, in AlN, AlC at 2.1 Å", "the potential has no spin, and was given Y in place of Tm"], "other_endings": ["in the same DFT with Al₅C₃N ending in AlC, Al at 2.2 Å, which ranks 0.01 J/m² behind: valence offset −2.13 eV, conduction offset −3.01 eV, dipole +1.18 eV and work of separation 0.19 J/m², with a bare ionisation energy of 5.30 eV for Al₅C₃N and Al–Rb nearest across (its joined cell's furthest atom, of Rb, moved 0.30 Å; less sure, for charge in r²SCAN's own bands and states deep in a bare slab's gap)", "another pair of endings ties with the first, in this ranking or in the potential's alone, so its values could have come first"], "bonding": "shortest distance across 3.28 Å (N–Rb, the film's atom first); contacts within 1.17 times their covalent radii and 0.7 Å of both atoms' shortest: N–Rb 1.2 per nm² at 3.28 Å, Al–Rb 4.9 per nm² at 3.47–3.95 Å", "structure": {"cell_A": [[-5.973, -3.448, 0.0], [5.973, -10.345, 0.0], [0.0, 0.0, 57.6]], "symbols": "Rb S S Tm Tm S S Rb Rb S S Tm Tm S S Rb Rb S S Tm Tm S S Rb Rb S S Tm Tm S S Rb Rb S S Tm Tm S S Rb Rb S S Tm Tm S S Rb Rb S S Tm Tm S S Rb Rb S S Tm Tm S S Rb Rb S S Tm Tm S S Rb Al C Al C Al C Al Al N Al C Al C Al C Al Al N Al C Al C Al C Al Al N Al C Al C Al C Al Al N Al C Al C Al C Al Al N Al C Al C Al C Al Al N Al C Al C Al C Al Al N Al C Al C Al C Al Al N Al C Al C Al C Al Al N Al C Al C Al C Al Al N Al C Al C Al C Al Al N Al C Al C Al C Al Al N Al C Al C Al C Al Al N Al C Al C Al C Al Al N Al C Al C Al C Al Al N Al C Al C Al C Al Al N", "substrate_atoms": 72, "positions_from_the_learned_potential_A": [[-0.02, -6.91, 6.75], [-1.99, -8.04, 8.83], [-0.01, -4.6, 8.81], [2.0, -5.74, 10.3], [-2.01, -5.76, 10.33], [0.01, -6.89, 11.82], [1.98, -3.45, 11.82], [-0.0, -4.6, 14.15], [-1.99, -8.05, 14.15], [-1.99, -5.75, 16.5], [1.99, -5.75, 16.5], [1.99, -3.45, 17.95], [-0.0, -6.9, 17.95], [-0.0, -4.6, 19.4], [-1.99, -8.05, 19.4], [1.99, -5.75, 21.75], [-1.99, -5.75, 21.75], [-0.02, -6.89, 24.01], [-3.97, -6.88, 24.01], [-2.01, -8.05, 25.58], [0.01, -4.58, 25.55], [1.99, -5.74, 27.0], [-1.99, -5.72, 27.03], [0.02, -6.87, 29.15], [-2.01, -3.46, 6.75], [-3.98, -4.6, 8.83], [3.98, -11.5, 8.81], [0.01, -2.29, 10.3], [1.97, -12.65, 10.33], [-1.98, -3.44, 11.82], [5.96, -10.35, 11.82], [-1.99, -1.15, 14.15], [-3.98, -4.6, 14.15], [-3.98, -2.3, 16.5], [0.0, -2.3, 16.5], [0.0, -0.0, 17.95], [-1.99, -3.45, 17.95], [-1.99, -1.15, 19.4], [-3.98, -4.6, 19.4], [-0.0, -2.3, 21.75], [1.99, -12.64, 21.75], [-2.01, -3.45, 24.01], [0.01, -13.78, 24.01], [-4.0, -4.6, 25.59], [3.99, -11.48, 25.54], [-0.01, -2.3, 27.01], [2.0, -12.63, 27.03], [-1.99, -3.41, 29.22], [1.97, -10.36, 6.75], [-0.0, -11.49, 8.83], [1.99, -8.05, 8.81], [3.99, -9.19, 10.3], [-0.02, -9.21, 10.33], [2.0, -10.34, 11.82], [3.97, -6.9, 11.82], [1.99, -8.05, 14.15], [-0.0, -11.49, 14.15], [0.0, -9.2, 16.5], [3.98, -9.2, 16.5], [-1.99, -10.34, 17.95], [1.99, -10.34, 17.95], [1.99, -8.05, 19.4], [-0.0, -11.49, 19.4], [3.98, -9.2, 21.75], [-0.0, -9.2, 21.75], [1.98, -10.35, 24.01], [-1.98, -10.33, 24.01], [-0.02, -11.5, 25.58], [2.0, -8.03, 25.54], [3.97, -9.19, 27.0], [0.0, -9.18, 27.02], [1.99, -10.31, 29.16], [-0.01, -10.16, 50.85], [-1.0, -8.44, 50.67], [-1.0, -8.44, 48.73], [-0.01, -10.16, 47.74], [-2.0, -10.16, 46.77], [-2.0, -10.16, 44.85], [-0.0, -10.16, 44.59], [-1.99, -10.16, 42.64], [-0.0, -10.16, 42.64], [-0.0, -10.16, 40.69], [-1.99, -10.16, 40.42], [-2.0, -10.16, 38.5], [-0.0, -10.16, 37.52], [-1.0, -8.44, 36.56], [-1.0, -8.44, 34.64], [-0.01, -10.17, 34.37], [-1.01, -8.45, 32.55], [0.0, -10.17, 32.35], [-0.01, -6.71, 50.85], [-1.0, -4.99, 50.67], [-1.0, -4.99, 48.73], [-0.01, -6.71, 47.74], [-2.0, -6.72, 46.77], [-2.0, -6.71, 44.85], [-0.0, -6.71, 44.59], [-1.99, -6.71, 42.64], [-0.0, -6.71, 42.64], [-0.0, -6.71, 40.69], [-1.99, -6.71, 40.42], [-2.0, -6.71, 38.5], [-0.0, -6.71, 37.52], [-1.0, -4.99, 36.56], [-1.0, -4.99, 34.64], [0.0, -6.72, 34.37], [-1.0, -4.99, 32.56], [0.0, -6.72, 32.33], [2.98, -8.44, 50.85], [1.98, -6.71, 50.67], [1.99, -6.71, 48.73], [2.98, -8.44, 47.74], [0.99, -8.44, 46.77], [0.99, -8.43, 44.85], [2.98, -8.43, 44.59], [0.99, -8.43, 42.64], [2.98, -8.43, 42.64], [2.98, -8.43, 40.69], [0.99, -8.43, 40.42], [0.99, -8.44, 38.5], [2.98, -8.44, 37.52], [1.99, -6.71, 36.56], [1.99, -6.72, 34.64], [2.99, -8.44, 34.38], [2.0, -6.71, 32.54], [2.98, -8.45, 32.35], [-2.99, -8.44, 50.85], [-3.99, -6.71, 50.67], [-3.98, -6.71, 48.73], [-2.99, -8.44, 47.74], [0.99, -4.99, 46.77], [0.99, -4.99, 44.85], [-2.99, -8.43, 44.59], [0.99, -4.99, 42.64], [-2.99, -8.43, 42.64], [-2.99, -8.43, 40.69], [0.99, -4.99, 40.42], [0.99, -4.99, 38.5], [-2.99, -8.44, 37.52], [-3.99, -6.71, 36.56], [-3.99, -6.71, 34.64], [-2.99, -8.43, 34.37], [-3.99, -6.72, 32.52], [-2.99, -8.44, 32.36], [-2.99, -4.99, 50.85], [-3.99, -3.27, 50.67], [-3.98, -3.27, 48.73], [-2.99, -4.99, 47.74], [-4.98, -4.99, 46.77], [-4.98, -4.99, 44.85], [-2.99, -4.99, 44.59], [-4.98, -4.99, 42.64], [-2.99, -4.99, 42.64], [-2.99, -4.99, 40.69], [-4.98, -4.99, 40.42], [-4.98, -4.99, 38.5], [-2.99, -4.99, 37.52], [-3.98, -3.26, 36.56], [-3.99, -3.27, 34.64], [-2.99, -4.99, 34.37], [-4.0, -3.27, 32.55], [-2.99, -4.98, 32.34], [2.98, -11.89, 50.85], [1.98, -10.16, 50.67], [1.99, -10.16, 48.73], [2.98, -11.89, 47.74], [0.99, -11.89, 46.77], [0.99, -11.88, 44.85], [2.98, -11.88, 44.59], [0.99, -11.88, 42.64], [2.98, -11.88, 42.64], [2.98, -11.88, 40.69], [0.99, -11.88, 40.42], [0.99, -11.88, 38.5], [2.98, -11.88, 37.52], [1.99, -10.16, 36.57], [1.99, -10.17, 34.65], [2.99, -11.89, 34.37], [1.99, -10.16, 32.58], [2.98, -11.89, 32.33], [-0.01, -3.26, 50.85], [-1.0, -1.54, 50.67], [-1.0, -1.54, 48.73], [-0.01, -3.27, 47.74], [-2.0, -3.27, 46.77], [-2.0, -3.26, 44.85], [-0.0, -3.26, 44.59], [-1.99, -3.26, 42.64], [-0.0, -3.26, 42.64], [-0.0, -3.26, 40.69], [-1.99, -3.26, 40.42], [-2.0, -3.26, 38.5], [-0.0, -3.26, 37.52], [-1.0, -1.54, 36.56], [-1.0, -1.54, 34.64], [0.0, -3.26, 34.37], [-0.99, -1.53, 32.54], [-0.01, -3.27, 32.34], [-0.01, -13.61, 50.85], [-1.0, -11.89, 50.67], [-1.0, -11.89, 48.73], [-0.01, -13.61, 47.74], [3.98, -10.16, 46.77], [3.98, -10.16, 44.85], [-0.0, -13.61, 44.59], [3.98, -10.16, 42.64], [-0.0, -13.61, 42.64], [-0.0, -13.61, 40.69], [3.98, -10.16, 40.42], [3.98, -10.16, 38.5], [-0.0, -13.61, 37.52], [-1.0, -11.88, 36.57], [-1.0, -11.89, 34.64], [-0.01, -13.61, 34.38], [-1.0, -11.89, 32.52], [-0.01, -13.61, 32.36]], "relaxed_positions_A": [[-0.02, -6.91, 6.75], [-1.99, -8.04, 8.83], [-0.01, -4.6, 8.81], [2.0, -5.74, 10.3], [-2.01, -5.76, 10.33], [0.01, -6.89, 11.82], [1.98, -3.45, 11.82], [0.0, -4.6, 14.15], [-1.99, -8.05, 14.15], [-1.99, -5.75, 16.5], [1.99, -5.75, 16.5], [1.99, -3.45, 17.95], [0.0, -6.9, 17.95], [0.0, -4.6, 19.4], [-1.99, -8.05, 19.4], [1.99, -5.75, 21.75], [-1.99, -5.75, 21.75], [-0.01, -6.9, 24.1], [-3.98, -6.89, 24.1], [-2.01, -8.05, 25.57], [0.01, -4.58, 25.55], [1.99, -5.74, 27.0], [-1.99, -5.74, 27.01], [0.01, -6.89, 29.07], [-2.01, -3.46, 6.75], [-3.98, -4.6, 8.83], [3.98, -11.5, 8.81], [0.01, -2.29, 10.3], [1.97, -12.65, 10.33], [-1.98, -3.44, 11.82], [5.96, -10.35, 11.82], [-1.99, -1.15, 14.15], [-3.98, -4.6, 14.15], [-3.98, -2.3, 16.5], [0.0, -2.3, 16.5], [0.0, 0.0, 17.95], [-1.99, -3.45, 17.95], [-1.99, -1.15, 19.4], [-3.98, -4.6, 19.4], [0.0, -2.3, 21.75], [1.99, -12.64, 21.75], [-2.0, -3.45, 24.1], [0.01, -13.79, 24.1], [-4.0, -4.6, 25.58], [4.0, -11.48, 25.56], [-0.0, -2.3, 27.01], [1.99, -12.64, 27.01], [-1.99, -3.44, 29.11], [1.97, -10.36, 6.75], [-0.0, -11.49, 8.83], [1.99, -8.05, 8.81], [3.99, -9.19, 10.3], [-0.02, -9.21, 10.33], [2.0, -10.34, 11.82], [3.97, -6.9, 11.82], [1.99, -8.05, 14.15], [0.0, -11.49, 14.15], [0.0, -9.2, 16.5], [3.98, -9.2, 16.5], [-1.99, -10.34, 17.95], [1.99, -10.34, 17.95], [1.99, -8.05, 19.4], [0.0, -11.49, 19.4], [3.98, -9.2, 21.75], [0.0, -9.2, 21.75], [1.98, -10.35, 24.1], [-1.98, -10.34, 24.09], [-0.02, -11.5, 25.57], [2.01, -8.03, 25.55], [3.98, -9.19, 27.0], [-0.0, -9.19, 27.0], [1.99, -10.34, 29.08], [-0.01, -10.16, 50.86], [-1.0, -8.44, 50.67], [-1.0, -8.44, 48.73], [-0.01, -10.16, 47.74], [-2.0, -10.16, 46.77], [-2.0, -10.16, 44.85], [-0.0, -10.16, 44.59], [-1.99, -10.16, 42.64], [-0.01, -10.16, 42.64], [-0.0, -10.16, 40.69], [-2.0, -10.16, 40.42], [-2.0, -10.16, 38.5], [-0.0, -10.16, 37.52], [-1.0, -8.44, 36.55], [-1.0, -8.44, 34.63], [-0.01, -10.17, 34.35], [-1.01, -8.45, 32.51], [0.0, -10.16, 32.36], [-0.01, -6.71, 50.86], [-1.0, -4.99, 50.67], [-1.0, -4.99, 48.73], [-0.01, -6.72, 47.74], [-2.0, -6.72, 46.77], [-2.0, -6.71, 44.85], [-0.0, -6.71, 44.59], [-1.99, -6.71, 42.64], [-0.01, -6.71, 42.64], [-0.0, -6.71, 40.69], [-2.0, -6.71, 40.42], [-2.0, -6.71, 38.5], [-0.0, -6.71, 37.52], [-1.0, -4.99, 36.55], [-1.0, -4.99, 34.63], [-0.0, -6.72, 34.35], [-1.0, -4.99, 32.53], [-0.0, -6.72, 32.34], [2.98, -8.44, 50.86], [1.98, -6.71, 50.67], [1.99, -6.72, 48.73], [2.98, -8.44, 47.74], [0.99, -8.44, 46.77], [0.99, -8.44, 44.85], [2.98, -8.44, 44.59], [0.99, -8.44, 42.64], [2.98, -8.44, 42.64], [2.98, -8.44, 40.69], [0.99, -8.44, 40.42], [0.99, -8.44, 38.5], [2.98, -8.44, 37.52], [1.99, -6.71, 36.55], [1.99, -6.71, 34.63], [2.99, -8.44, 34.35], [2.0, -6.71, 32.51], [2.98, -8.44, 32.36], [-2.99, -8.44, 50.86], [-3.99, -6.71, 50.67], [-3.99, -6.72, 48.73], [-2.99, -8.44, 47.74], [0.99, -4.99, 46.77], [0.99, -4.99, 44.85], [-2.99, -8.44, 44.59], [0.99, -4.99, 42.64], [-2.99, -8.44, 42.64], [-2.99, -8.44, 40.69], [0.99, -4.99, 40.42], [0.99, -4.99, 38.5], [-2.99, -8.44, 37.52], [-3.99, -6.71, 36.55], [-3.99, -6.71, 34.63], [-2.99, -8.43, 34.35], [-3.98, -6.72, 32.48], [-2.99, -8.44, 32.36], [-2.99, -4.99, 50.86], [-3.99, -3.27, 50.67], [-3.99, -3.27, 48.73], [-2.99, -4.99, 47.74], [-4.98, -4.99, 46.77], [-4.98, -4.99, 44.85], [-2.99, -4.99, 44.59], [-4.98, -4.99, 42.64], [-2.99, -4.99, 42.64], [-2.99, -4.99, 40.69], [-4.98, -4.99, 40.42], [-4.98, -4.99, 38.5], [-2.99, -4.99, 37.52], [-3.98, -3.27, 36.55], [-3.99, -3.27, 34.63], [-2.99, -4.99, 34.34], [-4.0, -3.27, 32.51], [-2.99, -4.98, 32.35], [2.98, -11.89, 50.86], [1.98, -10.16, 50.67], [1.99, -10.16, 48.73], [2.98, -11.89, 47.74], [0.99, -11.89, 46.77], [0.99, -11.88, 44.85], [2.98, -11.88, 44.59], [0.99, -11.88, 42.64], [2.98, -11.88, 42.64], [2.98, -11.88, 40.69], [0.99, -11.88, 40.42], [0.99, -11.88, 38.5], [2.98, -11.88, 37.52], [1.99, -10.17, 36.55], [1.99, -10.17, 34.64], [2.99, -11.89, 34.35], [1.99, -10.16, 32.55], [2.98, -11.89, 32.34], [-0.01, -3.27, 50.86], [-1.0, -1.54, 50.67], [-1.0, -1.54, 48.73], [-0.01, -3.27, 47.74], [-2.0, -3.27, 46.77], [-2.0, -3.26, 44.85], [-0.0, -3.26, 44.59], [-1.99, -3.26, 42.64], [-0.01, -3.26, 42.64], [-0.0, -3.26, 40.69], [-2.0, -3.26, 40.42], [-2.0, -3.26, 38.5], [-0.0, -3.26, 37.52], [-1.0, -1.54, 36.55], [-1.0, -1.54, 34.63], [-0.0, -3.26, 34.35], [-0.99, -1.53, 32.51], [-0.01, -3.27, 32.35], [-0.01, -13.61, 50.86], [-1.0, -11.89, 50.67], [-1.0, -11.89, 48.73], [-0.01, -13.61, 47.74], [3.98, -10.16, 46.77], [3.98, -10.16, 44.85], [-0.0, -13.61, 44.59], [3.98, -10.16, 42.64], [-0.01, -13.61, 42.64], [-0.0, -13.61, 40.69], [3.98, -10.16, 40.42], [3.98, -10.16, 38.5], [-0.0, -13.61, 37.52], [-1.0, -11.89, 36.55], [-1.0, -11.89, 34.64], [-0.01, -13.61, 34.35], [-1.0, -11.89, 32.49], [-0.01, -13.61, 32.37]], "largest_force_eV_per_A": 0.027}, "notes_on_the_results": {"warnings": ["Alone, the slab of RbTmS₂ has states deep in its gap, as a face that isn't fully reconstructed does. Its bare levels, the dipole and the work may therefore be far from a real surface's, and so may the line-up where the crystals hardly bond.", "In the slab of Al₅C₃N, the elements' potentials have shifted from the bulk's by amounts that differ by 0.48 eV, and their mean places its edges.", "In r²SCAN's narrower gaps the two crystals' bands overlap, so charge that passes between them may make the offsets too small."]}, "run_times": ["structure search with the learned potential PET-MAD and D3 (216 atoms): 526 s on 16 vCPUs (AMD EPYC).", "r²SCAN+rVV10 potentials and edges of a bulk crystal in our DFT code, 2 runs (4 to 18 atoms): 6 to 10 s each on 16 vCPUs (AMD EPYC).", "HSE06 band edges of a bulk crystal in our DFT code (4 atoms): 45 s on 16 vCPUs (AMD EPYC).", "HSE06 band edges of a bulk crystal in our DFT code (18 atoms): 8 s on 16 vCPUs (AMD EPYC).", "r²SCAN+rVV10 relaxation of a slab in our DFT code, 5 runs (72 to 216 atoms): 40 to 461 s each on 16 vCPUs (AMD EPYC, Intel Xeon).", "r²SCAN+rVV10 single point of a slab in our DFT code, 5 runs (72 to 216 atoms): 46 to 292 s each on 16 vCPUs (Intel Xeon)."]}